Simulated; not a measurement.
{"series": "Adsorption of OHx on bare bixbyite In₂O₃(111)", "what_changes": "the number of H", "about": "These values are gathered from the members' own records, and the series may have further members that aren't given here. A pair of members is compared in the methods that have both. The methods disagree on it if two put it in opposite orders, each by more than any stated margin, and it's otherwise too close to tell if one is within that margin. Signs are counted likewise. A percentage is null where the mean size is within the margin. Agreement between methods doesn't show that they're right.", "quantities": [{"quantity": "adsorption energy, in eV", "methods_and_checks": ["Plane-wave PAW DFT, with one adsorbate in a periodic slab's cell. A learned potential proposed the poses, r²SCAN+rVV10 relaxed the best, and the other functionals took its lowest structure, which they relaxed again on metals and left as it was elsewhere, so another form may be lower in them. Each value is for the lowest structure found in which the adsorbate stays whole, counted from the clean slab and the free adsorbate, and is negative for binding. A member that reacted in every start, or in effect in its lowest structure, is missing. Reactions weren't searched for and no barrier was calculated, so a member with no remark on a lower product may be only metastable too. Members can also differ in their cell, as each one's coverage shows, and unlike surfaces in their slab's thickness and in how fully they're ended."], "members": [{"member": "O", "note": "0.6 per nm²; O bonded to the surface's In at 2.06 Å, with 1 In–O bond of the slab opened; its class is unchecked against measurements", "r²SCAN+rVV10": -2.21, "rev-vdW-DF2": -2.46, "RPBE-D3": -2.05, "HSE06-D3": -2.09, "ωB97M-V": -2.16}, {"member": "OH", "note": "0.6 per nm²; O bonded to the surface's In at 2.23 Å; its class is unchecked against measurements", "r²SCAN+rVV10": -1.84, "rev-vdW-DF2": -1.8, "RPBE-D3": -1.54, "HSE06-D3": -1.57, "ωB97M-V": -1.69}, {"member": "H2O", "note": "0.6 per nm²; O bonded to the surface's In at 2.35 Å, hydrogen-bonded", "r²SCAN+rVV10": -1.0, "rev-vdW-DF2": -0.83, "RPBE-D3": -0.68, "HSE06-D3": -0.92, "ωB97M-V": -0.95}], "agreement": {"margin": 0.05, "all methods": {"on_each_member's_sign": {"agree": 3, "disagree": 0}, "on_each_pair's_order": {"agree": 3, "disagree": 0}}, "rev-vdW-DF2 against r²SCAN+rVV10": {"on_each_member's_sign": {"agree": 3, "disagree": 0}, "on_each_pair's_order": {"agree": 3, "disagree": 0}, "mean_difference": -0.0133, "mean_absolute_difference_as_percent_of_the_mean_size": 9.1, "mean_absolute_difference_in_changes_between_members_as_percent_of_their_mean_size": 34.7}, "RPBE-D3 against r²SCAN+rVV10": {"on_each_member's_sign": {"agree": 3, "disagree": 0}, "on_each_pair's_order": {"agree": 3, "disagree": 0}, "mean_difference": 0.26, "mean_absolute_difference_as_percent_of_the_mean_size": 15.4, "mean_absolute_difference_in_changes_between_members_as_percent_of_their_mean_size": 13.2}, "HSE06-D3 against r²SCAN+rVV10": {"on_each_member's_sign": {"agree": 3, "disagree": 0}, "on_each_pair's_order": {"agree": 3, "disagree": 0}, "mean_difference": 0.157, "mean_absolute_difference_as_percent_of_the_mean_size": 9.3, "mean_absolute_difference_in_changes_between_members_as_percent_of_their_mean_size": 15.7}, "ωB97M-V against r²SCAN+rVV10": {"on_each_member's_sign": {"agree": 3, "disagree": 0}, "on_each_pair's_order": {"agree": 3, "disagree": 0}, "mean_difference": 0.0833, "mean_absolute_difference_as_percent_of_the_mean_size": 5.0, "mean_absolute_difference_in_changes_between_members_as_percent_of_their_mean_size": 8.3}}}]}